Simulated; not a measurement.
{"formula": "Y10Si17", "space_group": "Imm2", "property": "orbital make-up of the electronic states", "method": {"name": "r²SCAN, with Löwdin's projections of the states", "program": "our DFT code", "known_error": "In our tests on 61 crystals, our DFT code and VASP agreed within 0.05 eV on a centre and 1 point on a share nine times in ten, but another choice of orbitals often changes a share by 10 to 60% of itself, and typically moves a centre by 0.1 eV, or by 0.3 for an early metal's d and 0.7 for a metal's p."}, "notes": ["Our DFT code projects the states on free atoms' orbitals, made orthogonal by Löwdin's method, and our own script averages over energy, so counts and shares are approximate.", "A shell's centre is the mean energy of the middle 80% of its filled states, over all its element's atoms, and its marks are the means around their 10% and 90% points. Its count includes its share of the bonds, so a formally empty shell has one too.", "Energies are from the Fermi level, and states are counted down to −17 eV. A shell may have gaps between its marks, so its centre is a mean and needn't be a level. Weight in a distant band can pull a mark far out, and the centre too.", "Densities of states are of both spins, and are converged to about 5%, except beside narrow peaks and in dips. Those at the Fermi level are averaged over about 0.1 eV, so beside a steep edge they take in its tail.", "The rest of the states lies in shells that aren't named, such as most elements' outer s, or in no orbital, as between the atoms. Most metals' empty p shells aren't projected on, so their neighbours' counts and shares take in part of that weight.", "The d shell of Y is wide enough to take in part of the neighbours' states, so its weight in the filled states and at the Fermi level can be too high."], "structure": {"cell": {"a": 8.273, "b": 19.312, "c": 6.715}, "sites": [["Y", "4c", 0.245, 0, 0], ["Y", "8e", 0.2477, 0.3996, 0.0055], ["Y", "8e", 0.2485, 0.3002, 0.5022], ["Si", "2a", 0, 0, 0.3221], ["Si", "2a", 0, 0, 0.6704], ["Si", "2b", 0, 0.5, 0.1358], ["Si", "4d", 0, 0.1038, 0.8459], ["Si", "4d", 0, 0.1175, 0.1971], ["Si", "4d", 0, 0.199, 0.6234], ["Si", "4d", 0, 0.2871, 0.1921], ["Si", "4d", 0, 0.3002, 0.8355], ["Si", "4d", 0, 0.3994, 0.3392], ["Si", "4d", 0, 0.4145, 0.6896]], "relaxed_in": "r²SCAN", "starting_structure": "a guess, made by putting other elements into another crystal's structure, and relaxing or resizing it with learned potentials"}, "values": {"filled_shells": {"Y 4d": {"electrons_per_atom": 2.3, "centre_eV": -2.61, "lower_mark_eV": -8.0, "upper_mark_eV": -0.5}, "Si 3p": {"electrons_per_atom": 2.9, "centre_eV": -3.7, "lower_mark_eV": -8.1, "upper_mark_eV": -1.3}}, "states_at_the_fermi_level_per_eV_per_atom": 0.2, "mean_states_per_eV_per_atom_in_ranges_from_the_fermi_level": {"−1.5 to 0 eV": 0.37, "−0.3 to 0 eV": 0.27, "0 to 0.3 eV": 0.2, "0 to 1.5 eV": 0.38}, "shares_at_the_fermi_level_percent": {"Y 4d": 56, "Si 3p": 32, "the rest": 12}, "states_at_the_fermi_level_per_eV_per_atom_of_its_element": {"Y 4d": 0.31, "Si 3p": 0.1}}, "ground_state": {"method": "r²SCAN", "program": "our DFT code", "energy_above_hull_meV_per_atom": 2, "magnetic_order": "none"}, "notes_on_the_results": {"notes": ["Within 1.5 eV of the Fermi level the density of states, per eV and atom and averaged over about 0.1 eV, is highest (0.55) at the upper end of that range. Within 1.5 eV of the Fermi level it is lowest (0.18) at +0.10 eV."]}, "run_times": {"this_property": ["Our DFT code, r²SCAN single point with density of states (27 atoms, 6×6×6 k-mesh, 11×11×11 k-mesh for the density of states): 4.8 min on 16 vCPUs (Intel Xeon)."]}}